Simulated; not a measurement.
{"property": "wetting of a surface by a metal: the energies of its first pseudomorphic layers", "metal": "V", "substrate": "bare θ-TaN(0001), ending in Ta", "series": ["Whole layers on bare θ-TaN(0001), ending in Ta, by the metal", "Whole layers of V, by the substrate"], "slab": "The slab was cut from the bulk crystal, with 7 atomic layers, and Ta outermost on both sides. The lowest 3 are held at the bulk's places. Its cell has 7 atoms. θ-TaN has the structure of WC, and isn't the usual hexagonal phase, ε. Barrier films are mostly cubic or amorphous.", "method": "Plane-wave PAW DFT, with a dipole correction, a 16×16 k-mesh and 0.15 eV of Gaussian smearing, from which the energies are extrapolated to none. r²SCAN+rVV10 (cutoff 510 eV) chose the structures. PBEsol (510 eV), rev-vdW-DF2 (510 eV) and RPBE (510 eV) relaxed those again wherever they give a value, with no wider search. All are on r²SCAN+rVV10's lattice. In the DFT code each final energy had a search for lower electronic states with collinear spins, which doesn't try every magnetic order. There is no spin–orbit, zero-point or thermal term, and no vibrations were calculated. The free atom is in each method's lowest state, which needn't be the real atom's.", "search": "Each layer has one atom in the face's smallest cell. It was relaxed from several symmetric places on each of the lowest stacks so far. Each method then relaxed the best again from a shifted start with no symmetry, while the other places may be saddles. The face's smallest cell allows nothing with a longer period, such as a slightly denser or looser layer, a dislocation, a ripple, or an alloy or antiferromagnetic order within a layer, any of which could lie lower. The clean face is unreconstructed too, which favours wetting where the real one reconstructs.", "definitions": "A layer's energy is the best stack's with it less the best without it, for each atom, over the unstrained bulk metal. If the first is negative, a whole layer is lower than large islands on this bare surface, so the metal wets it in equilibrium. If it's positive, this pseudomorphic layer alone doesn't wet.", "known_errors": "This method missed our own mark against measurements. In r²SCAN+rVV10 the first layer's sign gave the observed growth in 29 of 35 pairs, and wrongly said 'wets' in 1 and 'does not wet' in 5, while guessing that metals alone are wetted gets 29. Most of the latter misses are cobalt's. Real growth needn't be in equilibrium, and no nitride or carbide was among those pairs. On twelve of their own faces, metals' layers, which should be zero, were within 0.04 eV of it (about 1% of their cohesive energies). The smallest cell can hold a layer that isn't stable. ", "doubts": ["Some of these results are doubtful; see the notes after them."], "layers'_energies_over_the_bulk_metal_eV": {"layer 1": {"r²SCAN+rVV10": -0.03, "PBEsol": 0.26, "rev-vdW-DF2": 0.21, "RPBE": 0.22}, "layer 2": {"r²SCAN+rVV10": -0.04, "PBEsol": -0.11, "rev-vdW-DF2": -0.09, "RPBE": -0.14}, "layer 3": {"r²SCAN+rVV10": 0.21, "PBEsol": 0.29, "rev-vdW-DF2": 0.25, "RPBE": 0.16}}, "agreement_on_the_sign": {"layer 1": "too close to tell, as a value is within 0.04 eV of zero", "layer 2": "too close to tell, as a value is within 0.04 eV of zero", "layer 3": "all 4 methods agree"}, "first_layer's_change_of_the_surface_energy_J_per_m2": {"r²SCAN+rVV10": -0.06, "PBEsol": 0.55, "rev-vdW-DF2": 0.44, "RPBE": 0.47}, "first_layer's_binding_against_free_atoms_eV": {"r²SCAN+rVV10": 4.94, "PBEsol": 5.72, "rev-vdW-DF2": 5.36, "RPBE": 4.62}, "free_atom's_unpaired_electrons": {"r²SCAN+rVV10": 5.0, "PBEsol": 5.0, "rev-vdW-DF2": 5.0, "RPBE": 5.0}, "bulk_metal_cohesive_energy_eV": {"r²SCAN+rVV10": 4.91, "PBEsol": 5.97, "rev-vdW-DF2": 5.56, "RPBE": 4.83}, "in_r²SCAN+rVV10": {"surface_cell_ang": [[2.537, -1.465], [0.0, 2.93]], "bulk_metal": "bcc, with a = 2.975 Å", "principal_strains_of_the_layers_percent": {"against its own bcc (110)": [20.6, -1.5], "against fcc (111) at the same volume per atom": [10.5, 10.5]}, "clean_slab": {"work_function_eV": 5.23}, "with 1 layer": {"neighbours_beneath_from_the_first_layer_up": ["3 Ta at 2.76 Å, and straight above N at a depth of 3.67 Å"], "top_layer's_other_places_over_this_one_eV": {"1 Ta at 2.65 Å and 2 Ta at 2.79 Å": 0.02, "2 Ta at 2.60 Å": 0.03, "1 Ta at 2.61 Å, and straight above Ta at a depth of 2.61 Å": 0.88}, "bader_charges_from_the_first_layer_up_e": [0.11], "Hirshfeld_moments_from_the_first_layer_up_muB": [2.61], "top_layer's_d_band_centre_within_-10_to_8_eV_of_the_Fermi_level_eV": 1.02, "work_function_eV": 3.68, "atoms_ang": ["Ta 0.000 0.000 2.000", "N 0.846 1.465 3.440", "Ta 0.000 0.000 4.880", "N 0.846 1.465 6.317", "Ta 0.000 0.000 7.766", "N 0.846 1.465 9.174", "Ta 0.000 0.000 10.661", "V 0.846 -1.465 12.839"]}, "with 2 layers": {"neighbours_beneath_from_the_first_layer_up": ["2 Ta at 2.68 Å", "1 V at 2.34 Å and 1 V at 2.35 Å"], "bader_charges_from_the_first_layer_up_e": [0.2, -0.08], "Hirshfeld_moments_from_the_first_layer_up_muB": [0.53, -2.16], "top_layer's_d_band_centre_within_-10_to_8_eV_of_the_Fermi_level_eV": 0.76, "work_function_eV": 3.67, "atoms_ang": ["Ta 0.000 0.000 2.000", "N 0.846 1.465 3.440", "Ta 0.000 0.000 4.880", "N 0.846 1.465 6.322", "Ta -0.001 0.002 7.767", "N 0.845 1.466 9.183", "Ta 0.012 -0.021 10.651", "V 1.331 -2.305 12.898", "V 2.676 -4.634 14.722"]}, "with 3 layers": {"neighbours_beneath_from_the_first_layer_up": ["2 Ta at 2.68 Å", "2 V at 2.43 Å, and straight above Ta at a depth of 4.18 Å", "2 V at 2.37 Å, and straight above V at a depth of 3.81 Å"], "bader_charges_from_the_first_layer_up_e": [0.21, -0.01, -0.05], "Hirshfeld_moments_from_the_first_layer_up_muB": [0.35, -0.63, 2.23], "top_layer's_d_band_centre_within_-10_to_8_eV_of_the_Fermi_level_eV": 0.72, "work_function_eV": 3.71, "atoms_ang": ["Ta 0.000 0.000 2.000", "N 0.846 1.465 3.440", "Ta 0.000 0.000 4.880", "N 0.846 1.465 6.321", "Ta -0.001 0.002 7.766", "N 0.844 1.469 9.182", "Ta 0.009 -0.016 10.654", "V 1.298 -2.250 12.895", "V 2.576 -4.460 14.838", "V 3.868 -6.698 16.701"]}}, "notes_on_the_results": {"doubts": ["The program questioned the state or energy of the free atom in PBEsol (fractionally_occupied_shell) and the free atom in rev-vdW-DF2 (fractionally_occupied_shell).", "The clean slab is magnetic in r²SCAN+rVV10, which may be an artefact, and the energies there include whatever of that magnetism the metal quenches.", "With the stack of 1, a layer moved from r²SCAN+rVV10's structure by 0.9 Å in PBEsol and 0.8 Å in rev-vdW-DF2, so that energy is of another structure, which also affects any that is counted from it.", "With the stack of 2, a layer moved from r²SCAN+rVV10's structure by 0.5 Å in PBEsol and 0.4 Å in rev-vdW-DF2, so that energy is of another structure, which also affects any that is counted from it.", "With the stack of 3, a layer moved from r²SCAN+rVV10's structure by 0.3 Å in PBEsol, so that energy is of another structure, which also affects any that is counted from it."]}, "run_times": ["r²SCAN+rVV10 relaxation of a clean slab (7 atoms): 147 s on 16 vCPUs (AMD EPYC).", "r²SCAN+rVV10 relaxation of whole layers, with the search for lower states, in the DFT code, 50 runs (8 to 10 atoms): 320 to 1,722 s each on 8 vCPUs (AMD EPYC, Intel Xeon).", "r²SCAN+rVV10 relaxation of whole layers from a shifted start, with no symmetry, in the DFT code, 3 runs (8 to 10 atoms): 209 to 460 s each on 8 vCPUs (AMD EPYC).", "PBEsol relaxation of a clean slab (7 atoms): 6 s on 16 vCPUs (AMD EPYC).", "PBEsol relaxation of whole layers, with the search for lower states, in the DFT code, 5 runs (8 to 10 atoms): 61 to 699 s each on 8 vCPUs (AMD EPYC, Intel Xeon).", "PBEsol relaxation of whole layers from a shifted start, with no symmetry, in the DFT code, 3 runs (8 to 10 atoms): 149 to 244 s each on 8 vCPUs (AMD EPYC).", "rev-vdW-DF2 relaxation of a clean slab (7 atoms): 6 s on 16 vCPUs (AMD EPYC).", "rev-vdW-DF2 relaxation of whole layers, with the search for lower states, in the DFT code, 5 runs (8 to 10 atoms): 58 to 290 s each on 8 vCPUs (AMD EPYC).", "rev-vdW-DF2 relaxation of whole layers from a shifted start, with no symmetry, in the DFT code, 3 runs (8 to 10 atoms): 112 to 136 s each on 8 vCPUs (AMD EPYC).", "RPBE relaxation of a clean slab (7 atoms): 6 s on 16 vCPUs (AMD EPYC).", "RPBE relaxation of whole layers, with the search for lower states, in the DFT code, 3 runs (8 to 10 atoms): 67 to 405 s each on 8 vCPUs (AMD EPYC, Intel Xeon).", "RPBE relaxation of whole layers from a shifted start, with no symmetry, in the DFT code, 3 runs (8 to 10 atoms): 121 to 164 s each on 8 vCPUs (AMD EPYC).", "r²SCAN+rVV10 single point of a clean slab, with the search for lower states, in the DFT code (7 atoms): 146 s on 16 vCPUs (AMD EPYC).", "r²SCAN+rVV10 states of a free atom in the DFT code (1 atoms): 96 s on 8 vCPUs (AMD EPYC).", "r²SCAN+rVV10 relaxation of a bulk metal in the DFT code (1 atoms): 13 s on 8 vCPUs (AMD EPYC).", "PBEsol single point of a clean slab, with the search for lower states, in the DFT code (7 atoms): 39 s on 16 vCPUs (AMD EPYC).", "PBEsol states of a free atom in the DFT code (1 atoms): 27 s on 8 vCPUs (AMD EPYC).", "PBEsol relaxation of a bulk metal in the DFT code (1 atoms): 10 s on 8 vCPUs (AMD EPYC).", "rev-vdW-DF2 single point of a clean slab, with the search for lower states, in the DFT code (7 atoms): 39 s on 16 vCPUs (AMD EPYC).", "rev-vdW-DF2 states of a free atom in the DFT code (1 atoms): 82 s on 8 vCPUs (AMD EPYC).", "rev-vdW-DF2 relaxation of a bulk metal in the DFT code (1 atoms): 11 s on 8 vCPUs (AMD EPYC).", "RPBE single point of a clean slab, with the search for lower states, in the DFT code (7 atoms): 40 s on 16 vCPUs (AMD EPYC).", "RPBE states of a free atom in the DFT code (1 atoms): 34 s on 8 vCPUs (AMD EPYC).", "RPBE relaxation of a bulk metal in the DFT code (1 atoms): 10 s on 8 vCPUs (AMD EPYC)."]}